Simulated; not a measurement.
{"series": "Selective deposition: Si₂Cl₆ [hexachlorodisilane] on a layer of BuSH [butanethiol] on each surface", "what_changes": "the surface", "about": "These values are gathered from the members' own records, and the series may have further members that aren't given here. A pair of members is compared in the methods that have both. The methods disagree on it if two put it in opposite orders, each by more than any stated margin, and it's otherwise too close to tell if one is within that margin. Signs are counted likewise. A percentage is null where the mean size is within the margin. Agreement between methods doesn't show that they're right.", "quantities": [{"quantity": "the whole precursor's adsorption energy on the full layer, in eV", "methods_and_checks": ["Plane-wave PAW DFT on slabs in the DFT code. Learned potentials proposed the structures, r²SCAN+rVV10 converged them, and any other method is a single point on those. Energies have no zero-point terms. Each member has the fastest of its searched reactions, by transition-state theory at 250 °C and 10 Pa, so the sort can change along the series. A product can fall back until its by-product leaves, or until a further step uses it up, which is assumed to take a second. An H atom that splits off an arriving molecule on a metal is assumed not to return. The layer is one packing in a small periodic cell, on an ideal slab, and a missing molecule repeats in every cell. A real layer has a range of gaps, and boundaries and dirt, and can spread aside to make room. A co-reactant can also change it, as by hydrolysing a silane's remaining ligands. So these numbers don't say whether a real film grows. No barrier in a layer has been checked against a measurement. Forty cases on layers were searched again, from another seed and with twice the effort. In r²SCAN+rVV10, 76 bound states moved by 0.06 eV on average (5% of the binding), and three were lower by 0.2 to 0.9 eV. 126 reactions' tops moved by 0.15 eV (13% of their mean distance from the gas's level): 12 were lower by 0.2 to 1.3 eV, and 14 higher by 0.2 to 1.0. So the fastest rate at 250 °C moved over a hundredfold on 17 of 75 faces. Both searches share their potentials and their rules for sites, and can miss the same path. These are calculated steps on ideal slabs, and no forecast of whether or where a film grows, even where the methods agree. A rule that we built on such steps called 22 of 50 published cases of selective deposition rightly (44%), where always saying “no selectivity” gets 25."], "members": [{"member": "bare Cu(111)", "r²SCAN+rVV10": -0.32, "rev-vdW-DF2": -0.34, "optB88-vdW": -0.56}, {"member": "bare TiN(100)", "r²SCAN+rVV10": -0.37, "rev-vdW-DF2": -0.33, "optB88-vdW": -0.54}, {"member": "bare W(110)", "r²SCAN+rVV10": -0.33, "rev-vdW-DF2": -0.3, "optB88-vdW": -0.49}], "agreement": {"margin": 0.1, "all methods": {"on_each_member's_sign": {"agree": 3, "disagree": 0}, "on_each_pair's_order": {"agree": 0, "disagree": 0, "too_close_to_tell": 3}}, "rev-vdW-DF2 against r²SCAN+rVV10": {"on_each_member's_sign": {"agree": 3, "disagree": 0}, "on_each_pair's_order": {"agree": 0, "disagree": 0, "too_close_to_tell": 3}, "mean_difference": 0.0167, "mean_absolute_difference_as_percent_of_the_mean_size": 8.8, "mean_absolute_difference_in_changes_between_members_as_percent_of_their_mean_size": null}, "optB88-vdW against r²SCAN+rVV10": {"on_each_member's_sign": {"agree": 3, "disagree": 0}, "on_each_pair's_order": {"agree": 0, "disagree": 0, "too_close_to_tell": 3}, "mean_difference": -0.19, "mean_absolute_difference_as_percent_of_the_mean_size": 55.9, "mean_absolute_difference_in_changes_between_members_as_percent_of_their_mean_size": null}}}, {"quantity": "the energy of the fastest reaction's top on the full layer, from the reactants, in eV"}, {"quantity": "the whole precursor's adsorption energy on the layer with one molecule missing, in eV", "methods_and_checks": ["Plane-wave PAW DFT on slabs in the DFT code. Learned potentials proposed the structures, r²SCAN+rVV10 converged them, and any other method is a single point on those. Energies have no zero-point terms. Each member has the fastest of its searched reactions, by transition-state theory at 250 °C and 10 Pa, so the sort can change along the series. A product can fall back until its by-product leaves, or until a further step uses it up, which is assumed to take a second. An H atom that splits off an arriving molecule on a metal is assumed not to return. The layer is one packing in a small periodic cell, on an ideal slab, and a missing molecule repeats in every cell. A real layer has a range of gaps, and boundaries and dirt, and can spread aside to make room. A co-reactant can also change it, as by hydrolysing a silane's remaining ligands. So these numbers don't say whether a real film grows. No barrier in a layer has been checked against a measurement. Forty cases on layers were searched again, from another seed and with twice the effort. In r²SCAN+rVV10, 76 bound states moved by 0.06 eV on average (5% of the binding), and three were lower by 0.2 to 0.9 eV. 126 reactions' tops moved by 0.15 eV (13% of their mean distance from the gas's level): 12 were lower by 0.2 to 1.3 eV, and 14 higher by 0.2 to 1.0. So the fastest rate at 250 °C moved over a hundredfold on 17 of 75 faces. Both searches share their potentials and their rules for sites, and can miss the same path. These are calculated steps on ideal slabs, and no forecast of whether or where a film grows, even where the methods agree. A rule that we built on such steps called 22 of 50 published cases of selective deposition rightly (44%), where always saying “no selectivity” gets 25."], "members": [{"member": "bare Cu(111)", "r²SCAN+rVV10": -0.57, "rev-vdW-DF2": -0.53, "optB88-vdW": -0.81}, {"member": "bare TiN(100)", "r²SCAN+rVV10": -0.43, "rev-vdW-DF2": -0.41, "optB88-vdW": -0.62}, {"member": "bare W(110)", "r²SCAN+rVV10": -0.56, "rev-vdW-DF2": -0.46, "optB88-vdW": -0.74}], "agreement": {"margin": 0.1, "all methods": {"on_each_member's_sign": {"agree": 3, "disagree": 0}, "on_each_pair's_order": {"agree": 1, "disagree": 0, "too_close_to_tell": 2}}, "rev-vdW-DF2 against r²SCAN+rVV10": {"on_each_member's_sign": {"agree": 3, "disagree": 0}, "on_each_pair's_order": {"agree": 1, "disagree": 0, "too_close_to_tell": 2}, "mean_difference": 0.0533, "mean_absolute_difference_as_percent_of_the_mean_size": 10.3, "mean_absolute_difference_in_changes_between_members_as_percent_of_their_mean_size": null}, "optB88-vdW against r²SCAN+rVV10": {"on_each_member's_sign": {"agree": 3, "disagree": 0}, "on_each_pair's_order": {"agree": 2, "disagree": 0, "too_close_to_tell": 1}, "mean_difference": -0.203, "mean_absolute_difference_as_percent_of_the_mean_size": 39.1, "mean_absolute_difference_in_changes_between_members_as_percent_of_their_mean_size": null}}}, {"quantity": "the energy of the fastest reaction's top on the layer with one molecule missing, from the reactants, in eV"}]}